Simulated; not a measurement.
{"material": "F-43m CdS(110) on Pm-3m Sr₃BiN(110)", "family": "junctions of semiconductors and insulators", "design": {"substrate": "Sr3BiN", "film": "CdS F-43m", "fit": 1}, "method": "One abrupt interface between two stoichiometric slabs in vacuum, at 0 K, with the film strained to the substrate. Indices are on the axes of each space group's standard setting. Each crystal was relaxed beforehand in r²SCAN+rVV10 in VASP. The learned potential PET-MAD ranked its faces and endings, and with D3 chose the arrangement, and but for magnetic metals and some other magnets set the film's thinning and inner displacements and each slab's far face, which DFT holds as they are. r²SCAN+rVV10 in our DFT code (PAW, 480 eV, dipole correction) relaxed up to 6 Å on each side of the interface, and the same atoms of each slab alone, for up to three pairs of endings. The values are those of the pair with the highest work of separation less the cost of its two cuts, which is the potential's less what the bare slabs gain in DFT. Band edges are those of the unstrained bulk crystals in HSE06, plus any spin–orbit shift, lined up by the atoms' potentials in each slab's middle, and followed to the interface along any field there. The spin–orbit shifts of Sr₃BiN are HSE06's own, on that build. They're how far the whole zone's edges move, against the mean potential, when the coupling is turned on. The spin–orbit shifts of CdS are from r²SCAN in VASP.", "check_against_measurements": {"summary": "The valence offsets were compared with published measurements on 103 pairs, whatever face was measured, and the conduction offsets on 40, many of them derived from measured gaps. They were 0.91 and 0.93 eV off (root mean square). Half of the valence offsets were within 0.38 eV, but 19 missed by over 1 eV, and the worst by 3.9 eV. Sorted afterwards, those with a face that is said to be made neutral by a partly filled plane, or with a warning of a field, did no better than predicting no change, and those with a gap of over 6 eV were about 1.2 eV off. The work and the dipole are unchecked. About a fifth of the library was added after this comparison: most of its magnets, ordered alloys and semimetals, every crystal of over 24 atoms, and those with Pr, Nd or a noble gas.", "properties": {"valence offset": {"bar": "missed, with a mean error in a change of 0.92 eV, against a bar of 0.35 and 1.76 for predicting no change", "least_change_taken_as_resolved": "0.95 eV"}, "conduction offset": {"bar": "missed, with a mean error in a change of 0.70 eV, against a bar of 0.35 and 1.42 for predicting no change", "least_change_taken_as_resolved": "0.95 eV"}}}, "known_limit": "Our DFT code often warns that a k-mesh, which is shifted off Γ, lacks the crystal's symmetry. For 107 bulk crystals with that warning, the HSE06 gaps were within 0.1 eV of VASP's. Its effect on the slabs is untested.", "warnings": ["Nothing tests how far the two crystals would react in time, or whether this interface could be grown. Other faces, endings or oxygen contents can give very different values."], "caution": "Some of these results are doubtful; see the notes after them.", "substrate": {"formula": "Sr3BiN", "space_group": "Pm-3m", "lattice_lengths_A": [5.209, 5.209, 5.209], "face": "(110)", "cells_in_the_ending": 1, "outer_planes_before_relaxing": "Sr, SrBiN at 1.8 Å (the cut goes through a plane of Sr₂, and leaves it partly filled, with Sr)", "on_the_relaxed_bare_face": "each element's outermost atom lies at a depth of 0.0 Å for Sr, 1.4 Å for N and 1.5 Å for Bi", "hse06_gap_eV": 0.58, "r2scan_rvv10_gap_without_spin_orbit_coupling_eV": 0.55, "spin_orbit_coupling_included": true, "bare_ionisation_energy_eV": 1.77, "bare_electron_affinity_eV": 1.19}, "film": {"formula": "CdS", "space_group": "F-43m", "lattice_lengths_A": [5.862, 5.862, 5.862], "face": "(110)", "cells_in_the_ending": 1, "outer_planes_before_relaxing": "CdS, CdS at 2.1 Å", "on_the_relaxed_bare_face": "each element's outermost atom lies at a depth of 0.0 Å for S and 0.6 Å for Cd", "note": "The lattice lengths are the unstrained crystal's, and the bare levels the strained film's.", "hse06_gap_eV": 2.11, "r2scan_rvv10_gap_without_spin_orbit_coupling_eV": 1.5, "spin_orbit_coupling_included": true, "bare_ionisation_energy_eV": 6.69, "bare_electron_affinity_eV": 4.58}, "fit": "3 cells of CdS(110) on 2 of Sr₃BiN(110), with [1-1-2] along [1-10], in 76.7 Å² and 126 atoms; the film is strained by +2.6% and +2.6% in the plane and −2.6% along its normal", "values": {"valence_offset_eV": -2.18, "conduction_offset_eV": -0.64, "work_of_separation_J_per_m2": 1.29, "shortest_distance_across_A": 2.14, "interface_dipole_eV": 2.75, "alignment": "a broken gap (type III), with the lower conduction edge in CdS and the higher valence edge in Sr₃BiN"}, "standard_errors": {"valence_offset_eV": 0.2, "conduction_offset_eV": 0.2, "interface_dipole_eV": 0.2}, "definitions": {"valence_offset_eV": "The film's valence edge less the substrate's.", "conduction_offset_eV": "The film's conduction edge less the substrate's.", "work_of_separation_J_per_m2": "The energy to part the interface into two relaxed slabs, with the film still strained.", "shortest_distance_across_A": "The shortest distance between an atom of the substrate and one of the film.", "interface_dipole_eV": "How far joining raises the film's levels against the substrate's, from where a common vacuum level puts them.", "standard_errors": "Rough allowances for tied endings, a field in a slab, charge in r²SCAN's bands or a semimetal's gap on the k-mesh. They aren't statistical, and leave out the method's own error."}, "search": ["the learned potential PET-MAD, with D3's dispersion, relaxed 32 placings, and has a work of separation of 1.33 J/m² for this one", "Sr₃BiN ends, before relaxing and in one cell of its face, in Sr, SrBiN at 1.8 Å (the cut goes through a plane of Sr₂, and leaves it partly filled, with Sr)", "CdS ends, before relaxing and in one cell of its face, in CdS, CdS at 2.1 Å"], "other_endings": [], "bonding": "shortest distance across 2.14 Å (Cd–N, the film's atom first); contacts within 1.17 times their covalent radii and 0.7 Å of both atoms' shortest: Cd–N 2.6 per nm² at 2.14–2.19 Å, Cd–Bi 1.3 per nm² at 2.93 Å, S–Sr 10.4 per nm² at 2.95–3.37 Å, Cd–Sr 3.9 per nm² at 3.26–3.51 Å", "structure": {"cell_A": [[0.0, 7.367, 0.0], [-10.418, 0.0, 0.0], [0.0, 0.0, 56.0]], "symbols": "Sr Sr Bi N Sr Sr Sr Bi N Sr Sr Sr Bi N Sr Sr Sr Bi N Sr Sr Sr Bi N Sr Sr Sr Bi N Sr Sr Sr Bi N Sr Sr Sr Bi N Sr Sr Sr Bi N Sr Sr Sr Bi N Sr Sr Sr Bi N Sr Sr Sr Bi N Sr Cd S Cd S Cd S Cd S Cd S Cd S Cd S Cd S Cd S Cd S Cd S Cd S Cd S Cd S Cd S Cd S Cd S Cd S Cd S Cd S Cd S Cd S Cd S Cd S Cd S Cd S Cd S Cd S Cd S Cd S Cd S Cd S Cd S", "substrate_atoms": 60, "positions_from_the_learned_potential_A": [[-2.6, 2.09, 6.54], [-5.21, 7.15, 7.86], [-5.21, 3.57, 8.07], [-2.61, 0.22, 7.93], [-2.6, 5.4, 9.6], [-2.6, 1.71, 9.95], [-5.21, 3.68, 11.63], [-5.21, 0.0, 11.63], [-2.6, 3.68, 11.63], [-2.6, 1.84, 13.47], [-2.6, 5.53, 13.47], [-5.21, 0.0, 15.31], [-5.21, 3.68, 15.31], [-2.6, 0.0, 15.31], [-2.6, 5.53, 17.15], [-2.6, 1.84, 17.15], [-5.21, 3.68, 18.99], [-5.21, 0.0, 18.99], [-2.6, 3.68, 18.99], [-2.6, 1.84, 20.83], [-2.6, 5.53, 20.83], [-5.21, 7.34, 22.65], [-5.22, 3.69, 22.63], [-2.61, 0.01, 22.62], [-2.53, 5.63, 24.61], [-2.55, 1.88, 24.51], [-5.1, 3.66, 26.25], [-5.37, 7.32, 26.13], [-2.54, 3.7, 26.16], [-3.29, 0.58, 28.61], [-7.81, 2.09, 6.54], [-10.42, 7.15, 7.86], [-10.42, 3.57, 8.07], [-7.82, 0.22, 7.93], [-7.81, 5.4, 9.6], [-7.81, 1.71, 9.95], [0.0, 3.68, 11.63], [0.0, 0.0, 11.63], [-7.81, 3.68, 11.63], [-7.81, 1.84, 13.47], [-7.81, 5.53, 13.47], [0.0, 0.0, 15.31], [0.0, 3.68, 15.31], [-7.81, 0.0, 15.31], [-7.81, 5.53, 17.15], [-7.81, 1.84, 17.15], [0.0, 3.68, 18.99], [0.0, 0.0, 18.99], [-7.81, 3.68, 18.99], [-7.81, 1.84, 20.83], [-7.81, 5.53, 20.83], [-0.01, 0.01, 22.62], [-10.4, 3.74, 22.64], [-7.84, 0.0, 22.65], [-7.87, 5.55, 24.58], [-7.85, 1.88, 24.4], [-10.41, 3.64, 26.55], [-0.0, 0.17, 26.11], [-7.74, 3.68, 26.44], [-7.63, 5.34, 28.47], [-6.9, 2.76, 48.85], [-8.0, 0.63, 49.46], [-7.13, 6.77, 47.45], [-4.57, 6.84, 47.31], [-7.14, 3.1, 45.28], [-8.04, 0.69, 45.36], [-7.16, 6.81, 43.32], [-4.6, 6.86, 43.32], [-7.16, 3.13, 41.3], [-8.07, 0.72, 41.3], [-7.16, 6.81, 39.28], [-4.6, 6.86, 39.28], [-7.16, 3.13, 37.26], [-8.07, 0.72, 37.26], [-7.16, 6.81, 35.25], [-4.6, 6.86, 35.25], [-7.18, 3.13, 33.24], [-8.16, 0.79, 33.35], [-7.02, 6.74, 31.64], [-4.53, 6.95, 31.11], [-7.37, 1.82, 27.58], [-8.01, 0.7, 29.66], [-10.37, 0.31, 48.85], [-1.05, 5.55, 49.46], [-0.19, 4.32, 47.45], [-8.04, 4.38, 47.31], [-0.19, 0.64, 45.28], [-1.1, 5.61, 45.36], [-0.22, 4.36, 43.32], [-8.07, 4.41, 43.32], [-0.22, 0.67, 41.3], [-1.12, 5.63, 41.3], [-0.22, 4.36, 39.28], [-8.07, 4.41, 39.28], [-0.22, 0.67, 37.26], [-1.12, 5.63, 37.26], [-0.22, 4.36, 35.25], [-8.07, 4.41, 35.25], [-0.32, 0.65, 33.16], [-1.1, 5.57, 33.16], [-0.08, 4.12, 31.33], [-7.96, 4.41, 31.22], [-10.38, 0.45, 29.03], [-0.57, 5.23, 29.11], [-3.42, 5.22, 48.85], [-4.52, 3.09, 49.46], [-3.66, 1.86, 47.45], [-1.1, 1.93, 47.31], [-3.66, 5.55, 45.28], [-4.57, 3.15, 45.36], [-3.69, 1.9, 43.32], [-1.12, 1.95, 43.32], [-3.69, 5.58, 41.3], [-4.6, 3.18, 41.3], [-3.69, 1.9, 39.28], [-1.12, 1.95, 39.28], [-3.69, 5.58, 37.26], [-4.6, 3.18, 37.26], [-3.69, 1.9, 35.25], [-1.12, 1.95, 35.25], [-3.64, 5.73, 33.17], [-4.62, 3.35, 33.37], [-3.91, 2.07, 31.43], [-1.25, 1.77, 30.95], [-2.67, 4.19, 28.25], [-4.72, 3.13, 29.18]], "relaxed_positions_A": [[-2.6, 2.09, 6.54], [-5.21, 7.15, 7.86], [-5.21, 3.57, 8.07], [-2.61, 0.22, 7.93], [-2.6, 5.4, 9.6], [-2.6, 1.71, 9.95], [-5.21, 3.68, 11.63], [-5.21, 0.0, 11.63], [-2.6, 3.68, 11.63], [-2.6, 1.84, 13.47], [-2.6, 5.53, 13.47], [-5.21, 0.0, 15.31], [-5.21, 3.68, 15.31], [-2.6, 0.0, 15.31], [-2.6, 5.53, 17.15], [-2.6, 1.84, 17.15], [-5.21, 3.68, 18.99], [-5.21, 0.0, 18.99], [-2.6, 3.68, 18.99], [-2.6, 1.84, 20.83], [-2.6, 5.53, 20.83], [-5.2, 7.36, 22.67], [-5.22, 3.68, 22.65], [-2.59, 0.0, 22.65], [-2.56, 5.62, 24.6], [-2.49, 1.87, 24.49], [-5.1, 3.54, 26.2], [-5.32, 7.28, 26.15], [-2.55, 3.66, 26.17], [-3.22, 0.62, 28.58], [-7.81, 2.09, 6.54], [-10.42, 7.15, 7.86], [-10.42, 3.57, 8.07], [-7.82, 0.22, 7.93], [-7.81, 5.4, 9.6], [-7.81, 1.71, 9.95], [0.0, 3.68, 11.63], [0.0, 0.0, 11.63], [-7.81, 3.68, 11.63], [-7.81, 1.84, 13.47], [-7.81, 5.53, 13.47], [0.0, 0.0, 15.31], [0.0, 3.68, 15.31], [-7.81, 0.0, 15.31], [-7.81, 5.53, 17.15], [-7.81, 1.84, 17.15], [0.0, 3.68, 18.99], [0.0, 0.0, 18.99], [-7.81, 3.68, 18.99], [-7.81, 1.84, 20.83], [-7.81, 5.53, 20.83], [-0.01, -0.02, 22.6], [-10.4, 3.73, 22.66], [-7.84, 0.0, 22.69], [-7.84, 5.57, 24.6], [-7.88, 1.89, 24.39], [-10.41, 3.71, 26.63], [0.01, 0.18, 26.16], [-7.73, 3.69, 26.47], [-7.34, 5.26, 28.51], [-6.89, 2.76, 48.88], [-7.99, 0.63, 49.49], [-7.13, 6.77, 47.47], [-4.57, 6.83, 47.34], [-7.13, 3.09, 45.31], [-8.04, 0.69, 45.39], [-7.16, 6.81, 43.35], [-4.59, 6.86, 43.35], [-7.16, 3.12, 41.33], [-8.06, 0.72, 41.33], [-7.16, 6.81, 39.31], [-4.59, 6.86, 39.31], [-7.16, 3.12, 37.29], [-8.06, 0.72, 37.29], [-7.16, 6.81, 35.28], [-4.59, 6.86, 35.28], [-7.17, 3.14, 33.25], [-8.17, 0.8, 33.4], [-7.02, 6.77, 31.67], [-4.53, 6.97, 31.12], [-7.45, 1.81, 27.58], [-7.97, 0.64, 29.65], [-10.36, 0.31, 48.88], [-1.04, 5.54, 49.49], [-0.18, 4.32, 47.47], [-8.04, 4.38, 47.34], [-0.18, 0.64, 45.31], [-1.09, 5.6, 45.39], [-0.21, 4.35, 43.35], [-8.06, 4.4, 43.35], [-0.21, 0.67, 41.33], [-1.12, 5.63, 41.33], [-0.21, 4.35, 39.31], [-8.06, 4.4, 39.31], [-0.21, 0.67, 37.29], [-1.12, 5.63, 37.29], [-0.21, 4.35, 35.28], [-8.06, 4.4, 35.28], [-0.32, 0.66, 33.16], [-1.1, 5.57, 33.22], [-0.11, 4.13, 31.34], [-7.99, 4.43, 31.26], [-10.34, 0.39, 29.09], [-0.7, 5.27, 29.18], [-3.42, 5.22, 48.88], [-4.52, 3.09, 49.49], [-3.65, 1.86, 47.47], [-1.09, 1.92, 47.34], [-3.66, 5.55, 45.31], [-4.56, 3.15, 45.39], [-3.69, 1.9, 43.35], [-1.12, 1.95, 43.35], [-3.69, 5.58, 41.33], [-4.59, 3.17, 41.33], [-3.69, 1.9, 39.31], [-1.12, 1.95, 39.31], [-3.69, 5.58, 37.29], [-4.59, 3.17, 37.29], [-3.69, 1.9, 35.28], [-1.12, 1.95, 35.28], [-3.63, 5.74, 33.16], [-4.61, 3.35, 33.4], [-3.94, 2.1, 31.4], [-1.26, 1.78, 30.98], [-2.76, 4.29, 28.2], [-4.78, 3.18, 29.19]], "largest_force_eV_per_A": 0.06}, "notes_on_the_results": {"warnings": ["Sr₃BiN's bare levels, and so the dipole, are those of its partly filled plane, and may be far from a real surface's. So may the line-up, where the crystals hardly bond.", "In r²SCAN's narrower gaps the two crystals' bands overlap, so charge that passes between them may make the offsets too small.", "The joined cell has rearranged, moving an atom of Sr in Sr₃BiN by 2.6 Å and an atom of Cd in CdS by 2.1 Å, and another search could end elsewhere.", "The crystals have begun to react or mix, and the values include that. These atoms have lost at least half of their shortest bonds to their own crystal, and are bonded to the other: 1 Sr of Sr₃BiN (from N to S) and 1 Cd of CdS (from S to N).", "The comparison with measurements had no search of the whole zone, and took every spin–orbit shift from r²SCAN, so it doesn't test how the edges of Sr₃BiN are found here."]}, "run_times": ["structure search with the learned potential PET-MAD and D3 (126 atoms): 328 s on 16 vCPUs (AMD EPYC).", "r²SCAN+rVV10 potentials and edges of a bulk crystal in our DFT code, 2 runs (2 to 5 atoms): 5 to 13 s each on 16 vCPUs (AMD EPYC, Intel Xeon).", "HSE06 band edges of a bulk crystal in our DFT code, 2 runs (2 to 5 atoms): 6 to 7 s each on 16 vCPUs (AMD EPYC, Intel Xeon).", "r²SCAN+rVV10 relaxation of a slab in our DFT code, 3 runs (60 to 126 atoms): 47 to 609 s each on 16 vCPUs (AMD EPYC, Intel Xeon).", "r²SCAN+rVV10 single point of a slab in our DFT code, 3 runs (60 to 126 atoms): 45 to 326 s each on 16 vCPUs (Intel Xeon).", "HSE06 band edges of Sr₃BiN, at listed points and over the zone, in our DFT code (5 atoms): 8 s on 16 vCPUs (AMD EPYC).", "HSE06 band edges of Sr₃BiN over the zone, without and with spin–orbit coupling, each started from r²SCAN, in our DFT code (5 atoms): 65 s on 16 vCPUs (Intel Xeon).", "HSE06 band edges of CdS, at listed points and over the zone, in our DFT code (2 atoms): 10 s on 16 vCPUs (AMD EPYC)."]}